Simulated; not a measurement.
{"material": "Pnma LaYO₃(001) on F-43m CdSe(110)", "family": "junctions of semiconductors and insulators", "design": {"substrate": "CdSe F-43m", "film": "LaYO3", "fit": 1}, "method": "One abrupt interface between two stoichiometric slabs in vacuum, at 0 K, with the film strained to the substrate. Indices are on the axes of each space group's standard setting. Each crystal was relaxed beforehand in r²SCAN+rVV10 in VASP. The learned potential PET-MAD ranked its faces and endings, and with D3 chose the arrangement, and but for magnetic metals and some other magnets set the film's thinning and inner displacements and each slab's far face, which DFT holds as they are. r²SCAN+rVV10 in our DFT code (PAW, 480 eV, dipole correction) relaxed up to 6 Å on each side of the interface, and the same atoms of each slab alone, for up to three pairs of endings. The values are those of the pair with the highest work of separation less the cost of its two cuts, which is the potential's less what the bare slabs gain in DFT. Band edges are those of the unstrained bulk crystals in HSE06, plus any spin–orbit shift from r²SCAN in VASP, lined up by the atoms' potentials in each slab's middle, and followed to the interface along any field there.", "check_against_measurements": {"summary": "The valence offsets were compared with published measurements on 103 pairs, whatever face was measured, and the conduction offsets on 40, many of them derived from measured gaps. They were 0.91 and 0.93 eV off (root mean square). Half of the valence offsets were within 0.38 eV, but 19 missed by over 1 eV, and the worst by 3.9 eV. Sorted afterwards, those with a face that is said to be made neutral by a partly filled plane, or with a warning of a field, did no better than predicting no change, and those with a gap of over 6 eV were about 1.2 eV off. The work and the dipole are unchecked. About a fifth of the library was added after this comparison: most of its magnets, ordered alloys and semimetals, every crystal of over 24 atoms, and those with Pr, Nd or a noble gas.", "properties": {"valence offset": {"bar": "missed, with a mean error in a change of 0.92 eV, against a bar of 0.35 and 1.76 for predicting no change", "least_change_taken_as_resolved": "0.95 eV"}, "conduction offset": {"bar": "missed, with a mean error in a change of 0.70 eV, against a bar of 0.35 and 1.42 for predicting no change", "least_change_taken_as_resolved": "0.95 eV"}}}, "known_limit": "Our DFT code often warns that a k-mesh, which is shifted off Γ, lacks the crystal's symmetry. For 107 bulk crystals with that warning, the HSE06 gaps were within 0.1 eV of VASP's. Its effect on the slabs is untested.", "warnings": ["Nothing tests how far the two crystals would react in time, or whether this interface could be grown. Other faces, endings or oxygen contents can give very different values."], "substrate": {"formula": "CdSe", "space_group": "F-43m", "lattice_lengths_A": [6.111, 6.111, 6.111], "face": "(110)", "cells_in_the_ending": 1, "outer_planes_before_relaxing": "CdSe, CdSe at 2.2 Å", "on_the_relaxed_bare_face": "each element's outermost atom lies at a depth of 0.0 Å for Se and 0.7 Å for Cd", "hse06_gap_eV": 1.39, "r2scan_rvv10_gap_without_spin_orbit_coupling_eV": 1.01, "spin_orbit_coupling_included": true, "bare_ionisation_energy_eV": 6.18, "bare_electron_affinity_eV": 4.79}, "film": {"formula": "LaYO3", "space_group": "Pnma", "lattice_lengths_A": [6.075, 8.487, 5.868], "face": "(001)", "cells_in_the_ending": 1, "outer_planes_before_relaxing": "O₂, O at 0.4 Å, La₂Y₂ at 1.1 Å, O at 1.9 Å", "on_the_relaxed_bare_face": "each element's outermost atom lies at a depth of 0.0 Å for O, 0.6 Å for La and 0.9 Å for Y", "note": "The lattice lengths are the unstrained crystal's, and the bare levels the strained film's.", "hse06_gap_eV": 6.36, "r2scan_rvv10_gap_without_spin_orbit_coupling_eV": 4.99, "spin_orbit_coupling_included": true, "bare_ionisation_energy_eV": 5.73, "bare_electron_affinity_eV": -0.62}, "fit": "1 cell of LaYO₃(001) on 2 of CdSe(110), with [100] along [001], in 52.8 Å² and 114 atoms; the film is strained by +1.8% and +0.6% in the plane and −1.0% along its normal", "values": {"valence_offset_eV": -0.84, "conduction_offset_eV": 4.13, "work_of_separation_J_per_m2": 1.13, "shortest_distance_across_A": 2.15, "interface_dipole_eV": -1.29, "alignment": "straddling (type I), with the lower conduction edge in CdSe and the higher valence edge in CdSe"}, "standard_errors": {}, "definitions": {"valence_offset_eV": "The film's valence edge less the substrate's.", "conduction_offset_eV": "The film's conduction edge less the substrate's.", "work_of_separation_J_per_m2": "The energy to part the interface into two relaxed slabs, with the film still strained.", "shortest_distance_across_A": "The shortest distance between an atom of the substrate and one of the film.", "interface_dipole_eV": "How far joining raises the film's levels against the substrate's, from where a common vacuum level puts them."}, "search": ["the learned potential PET-MAD, with D3's dispersion, relaxed 32 placings, and has a work of separation of 1.22 J/m² for this one", "CdSe ends, before relaxing and in one cell of its face, in CdSe, CdSe at 2.2 Å", "LaYO₃ ends, before relaxing and in one cell of its face, in O₂, O at 0.4 Å, La₂Y₂ at 1.1 Å, O at 1.9 Å"], "other_endings": [], "bonding": "shortest distance across 2.15 Å (O–Cd, the film's atom first); contacts within 1.17 times their covalent radii and 0.7 Å of both atoms' shortest: O–Cd 3.8 per nm² at 2.15–2.23 Å, Y–Se 3.8 per nm² at 2.99–3.04 Å, La–Se 5.7 per nm² at 3.47–3.63 Å", "structure": {"cell_A": [[0.0, 6.111, 0.0], [-8.642, 0.0, 0.0], [0.0, 0.0, 56.0]], "symbols": "Cd Se Cd Se Cd Se Cd Se Cd Se Cd Se Cd Se Cd Se Cd Se Cd Se Cd Se Cd Se Cd Se Cd Se Cd Se Cd Se Cd Se Cd Se Cd Se Cd Se Cd Se Cd Se O O O La Y Y La O O O O O O La Y Y La O O O O O O La Y Y La O O O O O O La Y Y La O O O O O O La Y Y La O O O O O O La Y Y La O O O O O O La Y Y La O O O", "substrate_atoms": 44, "positions_from_the_learned_potential_A": [[-4.32, 0.48, 7.49], [-2.15, 1.69, 6.76], [-2.16, 3.07, 8.99], [-4.32, 4.6, 9.16], [-4.32, 0.04, 11.31], [-2.16, 1.57, 11.22], [-2.16, 3.06, 13.42], [-4.32, 4.58, 13.42], [-4.32, 0.0, 15.58], [-2.16, 1.53, 15.58], [-2.16, 3.06, 17.74], [-4.32, 4.58, 17.74], [-4.32, 0.0, 19.9], [-2.16, 1.53, 19.9], [-2.16, 3.06, 22.06], [-4.32, 4.58, 22.06], [-4.29, 6.06, 24.23], [-2.2, 1.55, 24.25], [-2.14, 3.06, 26.41], [-4.3, 4.59, 26.48], [-4.39, 0.2, 28.42], [-2.01, 1.49, 28.55], [-8.64, 0.48, 7.49], [-6.48, 1.69, 6.76], [-6.48, 3.07, 8.99], [-8.64, 4.6, 9.16], [-8.64, 0.04, 11.31], [-6.48, 1.57, 11.22], [-6.48, 3.06, 13.42], [0.0, 4.58, 13.42], [0.0, 0.0, 15.58], [-6.48, 1.53, 15.58], [-6.48, 3.06, 17.74], [0.0, 4.58, 17.74], [0.0, 0.0, 19.9], [-6.48, 1.53, 19.9], [-6.48, 3.06, 22.06], [0.0, 4.58, 22.06], [-0.02, 0.08, 24.13], [-6.44, 1.5, 24.21], [-6.5, 3.12, 26.26], [-0.02, 4.59, 26.24], [-8.46, 5.94, 28.41], [-6.5, 1.82, 28.55], [-2.49, 2.7, 49.24], [-6.41, 2.7, 49.23], [-0.13, 1.03, 48.7], [-4.45, 3.71, 48.56], [-6.62, 0.67, 48.38], [-2.28, 0.67, 48.38], [-0.13, 3.38, 48.69], [-4.45, 0.02, 48.2], [-1.62, 4.77, 47.38], [-7.29, 4.77, 47.38], [-2.03, 1.45, 46.43], [-6.88, 1.44, 46.43], [-4.45, 3.18, 46.34], [-0.14, 0.11, 45.74], [-6.63, 3.52, 45.6], [-2.27, 3.53, 45.6], [-4.45, 0.81, 45.42], [-0.13, 3.85, 44.85], [-2.9, 5.36, 44.46], [-5.96, 5.32, 44.43], [-2.91, 2.3, 43.79], [-5.97, 2.27, 43.82], [-0.13, 0.81, 43.43], [-4.45, 3.8, 42.79], [-6.61, 0.44, 42.67], [-2.29, 0.44, 42.67], [-0.13, 3.19, 42.56], [-4.45, 0.07, 41.92], [-1.68, 4.68, 41.56], [-7.26, 4.73, 41.52], [-1.68, 1.63, 40.88], [-7.25, 1.67, 40.91], [-4.45, 3.13, 40.52], [-0.13, 0.13, 39.88], [-6.61, 3.49, 39.77], [-2.29, 3.5, 39.77], [-4.45, 0.75, 39.65], [-0.13, 3.86, 39.01], [-2.9, 5.36, 38.65], [-5.96, 5.32, 38.62], [-2.91, 2.3, 37.98], [-5.97, 2.27, 38.01], [-0.13, 0.81, 37.62], [-4.45, 3.8, 36.98], [-6.61, 0.44, 36.86], [-2.29, 0.44, 36.86], [-0.13, 3.19, 36.75], [-4.45, 0.07, 36.11], [-1.68, 4.68, 35.75], [-7.26, 4.73, 35.71], [-1.63, 1.72, 35.14], [-7.24, 1.73, 35.12], [-4.46, 3.16, 34.7], [-0.13, 0.13, 34.1], [-6.61, 3.52, 33.9], [-2.3, 3.51, 33.93], [-4.47, 0.8, 33.88], [-0.15, 3.86, 33.15], [-2.67, 5.59, 33.18], [-6.3, 5.61, 33.1], [-3.03, 2.2, 32.16], [-5.99, 2.4, 32.01], [-0.17, 0.86, 31.73], [-4.28, 3.42, 30.66], [-6.64, 0.34, 31.17], [-2.28, 0.22, 31.21], [-0.19, 3.23, 30.9], [-4.5, 5.82, 30.62], [-2.09, 4.33, 30.42], [-7.48, 4.83, 29.98]], "relaxed_positions_A": [[-4.32, 0.48, 7.49], [-2.15, 1.69, 6.76], [-2.16, 3.07, 8.99], [-4.32, 4.6, 9.16], [-4.32, 0.04, 11.31], [-2.16, 1.57, 11.22], [-2.16, 3.06, 13.42], [-4.32, 4.58, 13.42], [-4.32, 0.0, 15.58], [-2.16, 1.53, 15.58], [-2.16, 3.06, 17.74], [-4.32, 4.58, 17.74], [-4.32, 0.0, 19.9], [-2.16, 1.53, 19.9], [-2.16, 3.06, 22.06], [-4.32, 4.58, 22.06], [-4.28, 6.06, 24.25], [-2.19, 1.56, 24.24], [-2.13, 3.04, 26.45], [-4.3, 4.58, 26.46], [-4.38, 0.19, 28.44], [-2.0, 1.47, 28.55], [-8.64, 0.48, 7.49], [-6.48, 1.69, 6.76], [-6.48, 3.07, 8.99], [-8.64, 4.6, 9.16], [-8.64, 0.04, 11.31], [-6.48, 1.57, 11.22], [-6.48, 3.06, 13.42], [0.0, 4.58, 13.42], [0.0, 0.0, 15.58], [-6.48, 1.53, 15.58], [-6.48, 3.06, 17.74], [0.0, 4.58, 17.74], [0.0, 0.0, 19.9], [-6.48, 1.53, 19.9], [-6.48, 3.06, 22.06], [0.0, 4.58, 22.06], [-0.02, 0.09, 24.15], [-6.44, 1.5, 24.19], [-6.49, 3.1, 26.28], [-0.01, 4.58, 26.23], [-8.45, 5.95, 28.43], [-6.49, 1.8, 28.55], [-2.5, 2.67, 49.27], [-6.42, 2.67, 49.26], [-0.14, 1.0, 48.73], [-4.46, 3.68, 48.59], [-6.63, 0.64, 48.41], [-2.29, 0.64, 48.41], [-0.14, 3.35, 48.72], [-4.46, -0.0, 48.23], [-1.62, 4.74, 47.41], [-7.3, 4.74, 47.4], [-2.03, 1.42, 46.46], [-6.89, 1.41, 46.45], [-4.46, 3.16, 46.37], [-0.15, 0.08, 45.77], [-6.64, 3.5, 45.63], [-2.28, 3.5, 45.63], [-4.46, 0.78, 45.44], [-0.14, 3.82, 44.88], [-2.91, 5.33, 44.49], [-5.97, 5.29, 44.45], [-2.92, 2.27, 43.82], [-5.98, 2.24, 43.84], [-0.14, 0.78, 43.45], [-4.45, 3.78, 42.82], [-6.62, 0.41, 42.7], [-2.3, 0.41, 42.7], [-0.14, 3.16, 42.58], [-4.46, 0.04, 41.94], [-1.69, 4.66, 41.58], [-7.27, 4.7, 41.55], [-1.68, 1.6, 40.91], [-7.26, 1.64, 40.94], [-4.46, 3.1, 40.55], [-0.14, 0.11, 39.91], [-6.62, 3.47, 39.79], [-2.3, 3.47, 39.79], [-4.45, 0.72, 39.68], [-0.14, 3.84, 39.04], [-2.91, 5.33, 38.68], [-5.97, 5.29, 38.64], [-2.92, 2.27, 38.01], [-5.98, 2.24, 38.03], [-0.14, 0.78, 37.64], [-4.45, 3.78, 37.01], [-6.62, 0.41, 36.89], [-2.3, 0.41, 36.89], [-0.14, 3.16, 36.77], [-4.46, 0.04, 36.13], [-1.69, 4.66, 35.77], [-7.27, 4.7, 35.74], [-1.67, 1.68, 35.15], [-7.22, 1.69, 35.13], [-4.48, 3.14, 34.7], [-0.13, 0.11, 34.13], [-6.62, 3.51, 33.93], [-2.32, 3.48, 33.96], [-4.48, 0.78, 33.92], [-0.16, 3.84, 33.18], [-2.7, 5.54, 33.18], [-6.3, 5.58, 33.11], [-3.03, 2.18, 32.18], [-6.04, 2.4, 32.01], [-0.17, 0.83, 31.74], [-4.29, 3.42, 30.7], [-6.65, 0.33, 31.2], [-2.29, 0.21, 31.25], [-0.18, 3.22, 30.94], [-4.5, 5.82, 30.61], [-2.1, 4.33, 30.42], [-7.48, 4.82, 29.98]], "largest_force_eV_per_A": 0.045}, "run_times": ["structure search with the learned potential PET-MAD and D3 (114 atoms): 212 s on 16 vCPUs (AMD EPYC).", "r²SCAN+rVV10 potentials and edges of a bulk crystal in our DFT code, 2 runs (2 to 20 atoms): 6 to 8 s each on 16 vCPUs (AMD EPYC, Intel Xeon).", "HSE06 band edges of a bulk crystal in our DFT code (2 atoms): 11 s on 16 vCPUs (Intel Xeon).", "HSE06 band edges of a bulk crystal in our DFT code (20 atoms): 29 s on 60 vCPUs (AMD EPYC).", "r²SCAN+rVV10 relaxation of a slab in our DFT code, 3 runs (44 to 114 atoms): 32 to 692 s each on 16 vCPUs (AMD EPYC).", "r²SCAN+rVV10 single point of a slab in our DFT code, 3 runs (44 to 114 atoms): 51 to 228 s each on 16 vCPUs (AMD EPYC)."]}